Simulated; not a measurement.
{"formula": "La2GaSi", "space_group": "Amm2", "property": "plasma frequency and Fermi velocity", "method": {"name": "r²SCAN", "program": "The DFT code and BoltzTraP2 26.3.1", "known_error": "In our tests on 28 metals, its plasma frequencies missed the measured ones by 13% in the median and were mostly too high, most of all in the magnets Fe and FeSn, at 1.7 and 2.6 times the measured."}, "notes": ["BoltzTraP2 interpolated the bands from 288 irreducible k-points. The sums over the Fermi surface are at 300 K, without spin–orbit coupling. The plasma frequency is Drude's, unscreened. All electrons are taken to have one mean free path λ, which isn't calculated. Correlations that make electrons heavier are left out.", "These are the figures of the magnetic order that is given, and can change much with that order.", "The remaining notes are on the crystal's structure and ground state.", "r²SCAN can give a metal moments that are too large, or that the real one lacks, and can choose the wrong order."], "caution": "The crystal's structure or ground state is in some doubt; see the notes after the results.", "values": {"plasma_frequency_eV": 2.66, "rms_fermi_velocity_1e5_m_per_s": 3.9, "resistivity_times_mean_free_path_1e-16_ohm_m2": 29.8, "lowest_plasma_frequency_eV": 1.77, "highest_plasma_frequency_eV": 3.65, "resistivity_times_mean_free_path_along_best_axis_1e-16_ohm_m2": 16.6, "resistivity_times_mean_free_path_along_worst_axis_1e-16_ohm_m2": 58.6, "spin_polarisation_of_current_percent": 71}, "structure": {"cell": {"a": 4.14, "b": 4.57, "c": 11.452}, "sites": [["La", "2a", 0, 0, 0], ["La", "2b", 0.5, 0, 0.2835], ["Ga", "2a", 0, 0, 0.7074], ["Si", "2b", 0.5, 0, 0.5739]], "relaxed_in": "r²SCAN", "starting_structure": "a guess, made by putting other elements into a structure that a learned potential had relaxed, and scaling its cell"}, "ground_state": {"method": "r²SCAN", "program": "dft", "energy_above_hull_meV_per_atom": 0, "magnetic_order": "ferromagnetic", "kind_of_order_is_decided_in_this_method": false}, "notes_on_the_results": {"notes": ["The plasma frequency is 3.65 eV along a, 2.19 along c and 1.77 along b, with a root mean square of 2.66.", "The resistivity times λ is 16.6 × 10⁻¹⁶ Ω m² along a, 42.9 along c and 58.6 along b, with a harmonic mean of 29.8.", "The mean plasma frequency is 2.47 eV for the majority spin and 1.01 eV for the minority spin, which add in squares. In these sums the two spins have 0.39 and 0.10 states per eV and atom, with root-mean-square velocities of 4.04 and 3.28 × 10⁵ m/s. With one relaxation time, the current's spin polarisation is 71%, in favour of the majority spin.", "The remaining notes are on the crystal's structure and ground state.", "The magnetic order is undecided, since a rougher run with opposed spins, which are slight within the atomic spheres, ended near or below parallel spins and wasn't followed up."]}, "run_times": {"this_property": ["r²SCAN single point with band energies, 3 runs (4 atoms, 1,944 k-points, spin-polarised): from 39 s (bands at 126 k-points) to 66 s (bands at 288 k-points) on 16 vCPUs (Intel Xeon), summing to 2.4 min.", "BoltzTraP2, band interpolation and Boltzmann transport, 2 runs (4 atoms): 4 s (6 bands, 126 irreducible k-points) and 4 s (7 bands, 288 irreducible k-points) on 4 vCPUs (AMD EPYC).", "Together these used 39 vCPU-minutes."]}}